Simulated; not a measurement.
{"formula": "MgIr3(SO4)6", "space_group": "R3", "property": "orbital make-up of the electronic states", "method": {"name": "r²SCAN, with Löwdin's projections of the states", "program": "our DFT code", "known_error": "In our tests on 61 crystals, our DFT code and VASP agreed within 0.05 eV on a centre and 1 point on a share nine times in ten, but another choice of orbitals often changes a share by 10 to 60% of itself, and typically moves a centre by 0.1 eV, or by 0.3 for an early metal's d and 0.7 for a metal's p."}, "notes": ["Our DFT code projects the states on free atoms' orbitals, made orthogonal by Löwdin's method, and our own script averages over energy, so counts and shares are approximate.", "A shell's centre is the mean energy of the middle 80% of its filled states, over all its element's atoms, and its marks are the means around their 10% and 90% points. Its count includes its share of the bonds, so a formally empty shell has one too.", "What a shell has below the lowest energy that is counted, as in the 2s bands of N, O and F, is left out, so its count can be short.", "Energies are from the Fermi level, and states are counted down to −12 eV. A shell may have gaps between its marks, so its centre is a mean and needn't be a level. Weight in a distant band can pull a mark far out, and the centre too.", "Densities of states are of both spins, and are converged to about 5%, except beside narrow peaks and in dips. Those at the Fermi level are averaged over about 0.1 eV, so beside a steep edge they take in its tail.", "The rest of the states lies in shells that aren't named, such as most elements' outer s, or in no orbital, as between the atoms. Most metals' empty p shells aren't projected on, so their neighbours' counts and shares take in part of that weight.", "These states are calculated without spin–orbit coupling, which would split Ir 5d.", "The remaining notes are on the crystal's structure and ground state.", "Without a U, r²SCAN can turn an insulating oxide or halide with moments into a metal.", "r²SCAN can give a metal moments that are too large, or that the real one lacks, and can choose the wrong order."], "caution": "The crystal's structure or ground state is in some doubt; see the notes after the results.", "values": {"filled_shells": {"Ir 5d": {"electrons_per_atom": 7.0, "centre_eV": -2.46, "lower_mark_eV": -8.2, "upper_mark_eV": -0.2}, "S 3p": {"electrons_per_atom": 1.2, "centre_eV": -7.95, "lower_mark_eV": -9.5, "upper_mark_eV": -4.1}, "O 2p": {"electrons_per_atom": 4.9, "centre_eV": -4.8, "lower_mark_eV": -9.2, "upper_mark_eV": -2.0}}, "states_at_the_fermi_level_per_eV_per_atom": 0.26, "mean_states_per_eV_per_atom_in_ranges_from_the_fermi_level": {"−1.5 to 0 eV": 0.33, "−0.3 to 0 eV": 0.46, "0 to 0.3 eV": 0.098, "0 to 1.5 eV": 0.02}, "shares_at_the_fermi_level_percent": {"Ir 5d": 63, "O 2p": 34, "S 3p": 1, "the rest": 2}, "states_at_the_fermi_level_per_eV_per_atom_of_its_element": {"Ir 5d": 1.83, "S 3p": 0.011, "O 2p": 0.12}}, "structure": {"cell": {"a": 8.137, "c": 22.335}, "sites": [["Mg", "3a", 0, 0, 0.0001], ["Ir", "3a", 0, 0, 0.2063], ["Ir", "3a", 0, 0, 0.5128], ["Ir", "3a", 0, 0, 0.714], ["S", "9b", 0.0006, 0.2966, 0.6075], ["S", "9b", 0.043, 0.6683, 0.7764], ["O", "9b", 0.0102, 0.8041, 0.0545], ["O", "9b", 0.0558, 0.2218, 0.9443], ["O", "9b", 0.0947, 0.2355, 0.5613], ["O", "9b", 0.0955, 0.535, 0.9259], ["O", "9b", 0.1184, 0.4555, 0.333], ["O", "9b", 0.1685, 0.7185, 0.4372], ["O", "9b", 0.1866, 0.7627, 0.8253], ["O", "9b", 0.1967, 0.762, 0.1267]], "relaxed_in": "r²SCAN", "starting_structure": "a guess, made by putting other elements into another crystal's structure, and relaxing or resizing it with learned potentials"}, "ground_state": {"method": "r²SCAN", "program": "our DFT code", "energy_above_hull_meV_per_atom": 0, "magnetic_order": "ferromagnetic"}, "notes_on_the_results": {"notes": ["Within 1.5 eV of the Fermi level the density of states, per eV and atom and averaged over about 0.1 eV, is highest (0.86) at −0.35 eV. It stays above half of that from −0.58 to −0.18 eV. Within 1.5 eV of the Fermi level it is lowest (0.000) at +1.30 eV.", "The remaining notes are on the crystal's structure and ground state.", "The Ir ions lie on a symmetry axis and, by a rough count from the net moment, may have their d level partly filled. Uniform strains that split it led to no clearly lower state, but no run started from a Jahn–Teller distortion that alternates from ion to ion. So r²SCAN could have missed a gap that needs such a distortion, or an order of the orbitals or charges.", "The ground state's Fermi level lies less than 0.1 eV below a gap of about 2.4 eV, with 1 hole between them for every 34 atoms. A functional without exact exchange, or a high symmetry, can spread out a carrier that the real crystal traps."]}, "run_times": {"this_property": ["Our DFT code, r²SCAN single point with density of states (34 atoms, 6×6×6 k-mesh, 10×10×10 k-mesh for the density of states, spin-polarised): 6.8 min on 16 vCPUs (AMD EPYC)."]}}